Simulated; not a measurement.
{"series": "A film of a polar (Pca2₁) fluorite-type crystal (111), 6 cation planes thick, at the polar bulk's lattice, between Ru(0001) electrodes, polarised upwards, with one O vacancy just under cation plane 6 (by its place in the cubic fluorite), on a site that is threefold in the bulk", "what_changes": "the film", "about": "These values are gathered from the members' own records, and the series may have further members that aren't given here. A pair of members is compared in the methods that have both. The methods disagree on it if two put it in opposite orders, each by more than any stated margin, and it's otherwise too close to tell if one is within that margin. Signs are counted likewise. A percentage is null where the mean size is within the margin. Agreement between methods doesn't show that they're right.", "quantities": [{"quantity": "the energy to make the defect, in eV, against half of O₂", "methods_and_checks": ["Each is a shorted, periodic stack at 0 K, relaxed in r²SCAN+rVV10 in VASP from one domain, with interfaces that the learned potential PET-MAD proposed. The other methods are single points on that structure. The electrodes are strained onto the film, by amounts and in cells that can differ between members. An alloy is one ordered arrangement. A stack with an electrode of pure Fe, Co or Ni has collinear spin, and any other has no spin, even if it's magnetic. A defect can trade electrons with the electrodes, and a charged one is then a sheet of charge, which can cost more than a dilute one would. These energies have no measured values to be checked against. Faces of nearly the same energy can have very different barriers, and the search can miss a lower one. Between HfO₂, Hf₀.₅Zr₀.₅O₂ and ZrO₂ on one electrode, beyond the usual shift between those films, 30% of the barriers differed by over 0.25 eV (14% of their mean), and the worst by 2.5 eV, which can reverse the change on switching. So such a difference may come from the face that was found, and not from the film or electrode."], "members": [{"member": "HfO₂", "note": "There is one in 45 Å², and the emptied site is 13.4 Å above the bottom cation plane. Its cell has 45 Å², with an electrode strained by up to 2%.", "r²SCAN+rVV10": 5.35, "PBEsol": 4.82, "LDA": 5.2, "RPBE": 4.51}, {"member": "Hf₀.₅Zr₀.₅O₂", "note": "There is one in 45 Å², and the emptied site is 13.5 Å above the bottom cation plane. Its cell has 45 Å², with an electrode strained by up to 3%.", "r²SCAN+rVV10": 5.17, "PBEsol": 4.66, "LDA": 5.04, "RPBE": 4.35}, {"member": "ZrO₂", "note": "There is one in 46 Å², and the emptied site is 13.5 Å above the bottom cation plane. Its cell has 46 Å², with an electrode strained by up to 3%. It has doubts on a distorted electrode.", "r²SCAN+rVV10": 4.99, "PBEsol": 4.48, "LDA": 4.88, "RPBE": 4.12}], "agreement": {"margin": 0.05, "all methods": {"on_each_member's_sign": {"agree": 3, "disagree": 0}, "on_each_pair's_order": {"agree": 3, "disagree": 0}}, "PBEsol against r²SCAN+rVV10": {"on_each_member's_sign": {"agree": 3, "disagree": 0}, "on_each_pair's_order": {"agree": 3, "disagree": 0}, "mean_difference": -0.517, "mean_absolute_difference_as_percent_of_the_mean_size": 10.0, "mean_absolute_difference_in_changes_between_members_as_percent_of_their_mean_size": 5.6}, "LDA against r²SCAN+rVV10": {"on_each_member's_sign": {"agree": 3, "disagree": 0}, "on_each_pair's_order": {"agree": 3, "disagree": 0}, "mean_difference": -0.13, "mean_absolute_difference_as_percent_of_the_mean_size": 2.5, "mean_absolute_difference_in_changes_between_members_as_percent_of_their_mean_size": 11.1}, "RPBE against r²SCAN+rVV10": {"on_each_member's_sign": {"agree": 3, "disagree": 0}, "on_each_pair's_order": {"agree": 3, "disagree": 0}, "mean_difference": -0.843, "mean_absolute_difference_as_percent_of_the_mean_size": 16.3, "mean_absolute_difference_in_changes_between_members_as_percent_of_their_mean_size": 13.9}}}]}